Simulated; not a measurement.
{"property": "local vibrational modes of a defect", "host": "zinc-blende GaAs", "formula": "GaAs", "defect": "As on a site of Ga paired with Si on a site of Ga", "symbol": "As_Ga–Si_Ga", "charge": "+1", "space_group_of_the_host": "F-43m", "series": ["Local modes of Si on a site of Ga paired with another defect, in zinc-blende GaAs", "Local modes of As_Ga–Si_Ga in zinc-blende GaAs, by charge", "Local modes of As_Ga–Si_Ga(+1) across hosts"], "method": "Every value is calculated by DFT, and not measured, in the plane-wave PAW program VASP 6.6.1, and is in the meta-GGA r²SCAN unless it's under another method's name. The cell has 64 sites, on the lattice of r²SCAN in our DFT code, with a shifted 2×2×2 k-mesh, a cutoff of 500 eV and the PAW files As_GW, Ga_d_GW and Si. Its charge has a uniform background, and its forces no correction for that. Each run began with a rough one in PBEsol, from neutral atoms, whose mismatch in charge can set off a BRMIX warning there. The form and spin that it starts from were the lowest at this charge in HSE06, in a search of many sites, shapes and spins in our DFT code, on an earlier build, in which this charge is stable for some Fermi levels. That leaves out states whose carrier spreads into the host's bands. Such a search misses a lower form in about 4% of cases. r²SCAN relaxed that start, and moved the light atom (Si#1) by ±0.02 Å along three axes. The other force constants began as the perfect supercell's in r²SCAN, with guessed springs for new bonds. Those that a local mode needs were then calculated, by further moves along it, until at least 95% of it lay along calculated moves. That analysis is by our own code. To compare methods, r²SCAN, the screened hybrid HSE06 and the GGAs PBEsol and RPBE were each set to relax the defect in a cell of 64 sites with one k-point, and to move it there along the highest of those modes, up to three (only the highest of a degenerate set), allowing for a small change in their shape. All keep that one lattice. Each method's own would change its values. There is no dispersion term, spin–orbit coupling, temperature or zero-point expansion of the lattice.", "lab_check": "For modes of heavier atoms, r²SCAN passed a check against 45 measured lines in semiconductors, with none in an oxide. It found no mode for one. Its harmonic values of the rest were 2.0% off on average and 9% at worst, and its changes between defects in one host were 8% off, with the right sign in 269 of the 270 that were over 3%. HSE06 was about 2% off, and PBEsol and RPBE 3 to 4% too low. Over both H and heavier atoms, 45 isotope shifts were 4.6% off. Most of the measured lines were read in abstracts, reviews and tables, and no mode in a gap of the host's bands was among them.", "known_error": "No larger cell was tried in this host. In silicon, a cell of this size with this k-mesh mostly gave wavenumbers up to 3% lower than one of 216 sites, and another structure for H beside Pt or Ag. Harder PAW files at 950 eV changed 115 defects' modes by 0.5% on average and 7% at most. Moving every atom changed three defects' by at most 0.2%. A mode near a band's edge can count as local in one cell and not in another, and one can be missed if it's weakly localised, above all in a gap, or if it lies mostly on a displaced neighbour. Under 1,000 cm⁻¹ HSE06's values, which come from its forces, are now and then rough. ", "definitions": "A local mode here lies outside the perfect crystal's phonon bands (over 1% above their top, or in a gap and 2.5% clear of them), and has at least 30% of its kinetic energy on the light atoms and their neighbours. The defect's other atoms may have modes of their own, which are given apart, and only where they were calculated and lie over 2% above the bands. The point group is that of the atoms within about 3 Å of the defect, to 0.05 Å. Modes that it makes degenerate are given as one, at their mean, since the cell's shape and its k-points can split them, and can lower the point group too. Wavenumbers are harmonic unless they're called anharmonic, and are for each element's commonest isotope. Whether a mode shows in infrared absorption or Raman scattering isn't calculated. A light atom's force constants and own wavenumbers are with every other atom held, along its three principal axes, and aren't lines of a spectrum. Its quartiles are those of the wavenumbers among which its kinetic energy along that axis is shared once all atoms move. Inside the host's bands these are rough, since they rest mostly on the perfect crystal's force constants, and are no sharp lines. A small v is a vacancy.", "notes": ["A light atom's bond is 0.9% off that of the search, whose cell had 216 sites, so this cell may be too small for it."], "structure_in_r²SCAN": {"shape": "One As lies on a 4-fold site of Ga, with 4 As at 2.55 to 2.67 Å. One Si lies on a 4-fold site of Ga, with 4 As at 2.34 to 2.40 Å. Those two atoms are 4.09 Å apart.", "point_group": "Cs", "atoms_Å": {"Si#1": "0.000 0.000 0.000", "As#2": "1.300 -1.447 -1.299", "As#3": "-1.377 -1.358 1.376", "As#4": "-1.335 1.403 -1.420", "As#5": "1.420 1.403 1.335", "As#6": "2.891 -0.006 -2.891"}, "largest_force_left_eV/Å": 0.006}, "electrons_in_r²SCAN": {"net_spin_μB": 0, "least_gap_within_one_spin_at_the_k_point_eV": 0.83, "energies_of_other_net_spins_above_it_unrelaxed_with_64_sites_and_one_k_point_eV": {"2 μB": 1.11}}, "top_of_the_host's_phonon_bands_in_r²SCAN": "285 cm⁻¹, from the force constants of a perfect cell of 216 sites. Those lack the long-range field of the longest longitudinal optical waves, which may lie higher, or in a gap. Without that field a gap among the optical bands can also close, and a mode in it then isn't listed.", "local_modes": [{"r²SCAN_wavenumber_cm⁻¹": 384, "degeneracy": 1, "lies": "35% above the host's phonon bands", "motion": "It mainly stretches As#2–Si#1.", "shares_of_its_kinetic_energy": {"Si#1": 0.81, "As#2": 0.13, "As#3": 0.03}, "moves_for_a_longest_of_1": {"Si#1": "-0.63 0.45 0.63", "As#2": "0.13 -0.17 -0.12", "As#3": "0.07 0.04 -0.08", "As#4": "0.05 -0.04 -0.01", "As#5": "0.01 -0.04 -0.05"}, "changes_of_bonds_with_those_moves": {"Si#1–As#2": 1.23, "Si#1–As#3": -0.59, "Si#1–As#4": -0.28, "Si#1–As#5": -0.28}, "direction_of_Si#1's_move": "9° from a ⟨111⟩ direction", "isotopes_in_r²SCAN": [{"change": "³⁰Si in place of ²⁸Si at Si#1", "wavenumber_cm⁻¹": 373, "shift_cm⁻¹": -10.4}], "by_method_with_64_sites_and_one_k_point_cm⁻¹": {"r²SCAN": 395, "HSE06": 407, "PBEsol": 385, "RPBE": 394}, "methods'_range_as_%_of_their_mean": 5.6}, {"r²SCAN_wavenumber_cm⁻¹": 375, "degeneracy": 1, "lies": "32% above the host's phonon bands", "shares_of_its_kinetic_energy": {"Si#1": 0.81, "As#3": 0.11, "As#4": 0.03, "As#5": 0.03}, "moves_for_a_longest_of_1": {"Si#1": "0.31 0.90 -0.31", "As#2": "0.02 -0.05 -0.02", "As#3": "-0.12 -0.13 0.13", "As#4": "0.03 -0.10 0.07", "As#5": "-0.07 -0.10 -0.03"}, "changes_of_bonds_with_those_moves": {"Si#1–As#2": 0.26, "Si#1–As#3": 1.1, "Si#1–As#4": -0.65, "Si#1–As#5": -0.65}, "direction_of_Si#1's_move": "26° from a ⟨100⟩ direction", "isotopes_in_r²SCAN": [{"change": "³⁰Si in place of ²⁸Si at Si#1", "wavenumber_cm⁻¹": 365, "shift_cm⁻¹": -10.2}], "by_method_with_64_sites_and_one_k_point_cm⁻¹": {"r²SCAN": 381, "HSE06": 392, "PBEsol": 373, "RPBE": 386}, "methods'_range_as_%_of_their_mean": 5.0}, {"r²SCAN_wavenumber_cm⁻¹": 368, "degeneracy": 1, "lies": "29% above the host's phonon bands", "shares_of_its_kinetic_energy": {"Si#1": 0.81, "As#4": 0.08, "As#5": 0.08}, "moves_for_a_longest_of_1": {"Si#1": "0.71 0.00 0.71", "As#2": "-0.05 0.00 -0.05", "As#3": "-0.04 0.00 -0.04", "As#4": "-0.12 0.08 -0.12", "As#5": "-0.12 -0.08 -0.12"}, "changes_of_bonds_with_those_moves": {"Si#1–As#4": 1.0, "Si#1–As#5": -1.0}, "direction_of_Si#1's_move": "0° from a ⟨110⟩ direction", "isotopes_in_r²SCAN": [{"change": "³⁰Si in place of ²⁸Si at Si#1", "wavenumber_cm⁻¹": 358, "shift_cm⁻¹": -10.0}], "by_method_with_64_sites_and_one_k_point_cm⁻¹": {"r²SCAN": 363, "HSE06": 374, "PBEsol": 358, "RPBE": 369}, "methods'_range_as_%_of_their_mean": 4.5}], "light_atoms_in_r²SCAN": [{"atom": "Si#1", "neighbours_Å": {"As#2": 2.339, "As#3": 2.373, "As#4": 2.401, "As#5": 2.401}, "principal_axes": [{"axis": "-0.61 0.51 0.61", "force_constant_eV/Å²": 12.6, "own_wavenumber_cm⁻¹": 351, "quartiles_cm⁻¹": [380, 380, 380]}, {"axis": "-0.36 -0.86 0.36", "force_constant_eV/Å²": 12.1, "own_wavenumber_cm⁻¹": 342, "quartiles_cm⁻¹": [380, 380, 380]}, {"axis": "0.71 0.00 0.71", "force_constant_eV/Å²": 11.6, "own_wavenumber_cm⁻¹": 336, "quartiles_cm⁻¹": [370, 370, 370]}]}], "bonds_by_method_with_64_sites_and_one_k_point_Å": {"mean from Si#1 to As#2, As#3, As#4 and As#5": {"r²SCAN": 2.371, "HSE06": 2.365, "PBEsol": 2.38, "RPBE": 2.369}}, "host_crystal": {"primitive_cell_Å": ["2.8340 -2.8341 0.0000", "-2.8340 0.0000 -2.8340", "2.8340 2.8341 0.0000"], "supercell_matrices": {"64 sites": [[2, 4, 2], [2, 0, 2], [2, 0, -2]]}}, "run_times": ["r²SCAN relaxation, force constants and local modes, in VASP, in the small cell, on a 2×2×2 k-mesh (64 atoms): 3,018 s on 32 vCPUs (AMD EPYC).", "r²SCAN relaxation and displacements, in VASP, in the small cell (64 atoms): 1,363 s on 16 vCPUs (AMD EPYC).", "HSE06 relaxation and displacements, in VASP, in the small cell (64 atoms): 1,716 s on 32 vCPUs (Intel Xeon).", "PBEsol relaxation and displacements, in VASP, in the small cell (64 atoms): 515 s on 16 vCPUs (AMD EPYC).", "RPBE relaxation and displacements, in VASP, in the small cell (64 atoms): 478 s on 16 vCPUs (AMD EPYC).", "r²SCAN single point at another spin, in VASP, in the small cell (64 atoms): 128 s on 32 vCPUs (Intel Xeon)."]}